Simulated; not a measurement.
{"subject": "A substitution in water: the P–O bond of PO(OH)₂–OPO(OH)₂, attacked in water by H₃PO₄, with 3 further water molecules", "context": "The cluster is a free molecule that stands for one site of phosphosilicate glass, with no lattice to hold it. The etchant is met in hot phosphoric acid. Clusters and etchants are crossed systematically, so this needn't be a workable etch, and one step's rate isn't a film's etch rate.", "cluster_smiles": "O=P(O)(O)[O:2][P:1](=O)(O)O", "etchant_smiles": "[OH:3]P(O)(O)=O", "numbered_atoms": "1 is the centre, 2 leaves it, and 3 or an atom like it attacks. Protons on N, O, S and halogens are free to move, so the names are of the starting forms.", "total_charge": 0, "method": {"search": "A learned potential (OrbMol-v2), with a correction for the solvent that we fitted to DFT, searched at random for the complexes, intermediates and saddles, with protons passing directly or by way of the other molecules. It kept only paths on which the named etchant breaks the named bond, though a water may bind the centre too, and which leave the cluster's other bonds whole. So an attack by another of the molecules, on another bond or on a capping group may be faster. Most of that search ran on a quicker network that we taught to copy the potential, which then refined the lowest. All structures are closed shells, so no path by way of radicals, or of the solid's own electrons and holes, was searched.", "structures_and_vibrations": "B3LYP-D4 in PySCF, in a C-PCM continuum of water with SMD's radii (but at least 2 Å for metals), then converged the lowest candidates, followed each saddle downhill to both its ends by relaxations in short steps, and gave the vibrations, by differences of its forces. Its basis is def2-SVP on H to F, and def2-TZVP on heavier atoms without the main groups' f functions, with diffuse functions on N, chalcogens and halogens. Every structure, vibration and energy here is from DFT or beyond. ", "energies": "Final energies are single points by PySCF, in the def2-TZVPD basis with density fitting, in SMD's continuum of water at 25 °C, with SMD18's radii for Br and I and at least 2 Å for each metal. Elements past Kr have def2's scalar-relativistic core potentials, and there is no other relativity, no spin–orbit coupling and no counterpoise correction. The second continuum is C-PCM, with 1.2 times the van der Waals radii (1.32 Å for H, and at least 2.4 Å for metals) and no surface tensions. The values in a vacuum are on the same structures. There most ions with two or more negative charges don't bind their last electrons, which only the basis holds in.", "charges_and_bond_orders": "Charges, Wiberg's bond orders (both in intrinsic atomic orbitals) and frontier levels are ωB97M-V's in SMD. Atoms are numbered by their lines in that point's own structure, and angles are in degrees.", "free_energies": "A free energy adds to each method's energy the zero-point and thermal terms of a rigid rotor and harmonic oscillator, with Grimme's free-rotor entropy for soft modes, at 1 mol/L. Each state is the lowest arrangement that was found for it, with no symmetry number or entropy of conformers, so values are for one bond. Changes of conformer and of hydrogen bonds, the moves of protons away from an intermediate's centre or within the reactants' and products' complexes, and a metal's uptake of water are all taken to be fast.", "barriers_and_rates": "The barrier is the largest rise in free energy along the path, from the separate reactants, their complex, or any intermediate that is reached before that rise's top. B3LYP-D4, with estimated thermal terms, judges which minima off the path are so reached. But where such a minimum seemed deep enough to raise the barrier, and its way in lay within about 30 kJ/mol of that top, ωB97M-V at 25 °C settles it for all methods. Every method's barrier is along the path that is lowest by ωB97M-V, which needn't be its own lowest. Rates are Eyring's, with no tunnelling or recrossing. The continuum is that of pure water at 25 °C at every temperature, which is a rough stand-in for a hot or concentrated bath, and its own entropy is counted in the energy. Bringing molecules together costs a gas's entropy here, so a barrier from the separate reactants probably grows too fast with temperature, by roughly 15 kJ/mol in 100 K, and these rates give no reliable activation energy."}, "known_errors": "These calculations missed their check against measurements, in every method. On 31 measured rates of molecules in water, ωB97M-V's barriers are 13 kJ/mol (17%) off on average, which is over a hundredfold in rate. It orders 49 of 53 clearly different pairs of molecules' rates rightly, but its differences are about as far off as the measured ones are large. Against 19 etch rates of Si, Ge and their compounds, each taken as one site's barrier, it's 27 kJ/mol (30%) off, and orders only 16 of 21 clear pairs rightly, so it doesn't predict selectivities. Its 22 activation energies are 30 kJ/mol (51%) too low on average. No molecule tested an oxidation, fluoride's attack on Si, or any bond of Si or Ge but Si–O, and nothing tested HfO₂, ZrO₂, a low-k film or any III–V compound but AlN. For 11 hydrolyses on phosphorus, ωB97M-V's barriers are 12 kJ/mol (12%) off on average. In our own tests, three new searches in place of the one, with an earlier and less thorough way of following them up, moved 102 barriers by 4 kJ/mol (6%) on average, 13 of them by over 10, and by at most 26. Converging and vibrating the structures again in a triple-zeta basis on every atom moved 21 smaller cases' barriers by 1.2 kJ/mol (1.4%) on average, and by at most 4. The forces leave out the grid's response. Adding it, on a finer grid, moved 34 structures' free energies by 0.3 kJ/mol on average (0.4% of a typical barrier), and by at most 3.", "separate_reactants": {"about": "The zero of every level is the cluster alone at 1 mol/L, and the etchant together with its waters at 1 mol/L, each in the continuum.", "cluster": {"centre": "P6", "centre's_charge": 2.28, "centre's_neighbours": [{"atoms": "P6–O5", "group": "O(P), which leaves", "length_ang": 1.608, "bond_order": 0.7, "charge": -0.93, "hydrogen_bonds_accepted": 0}, {"atoms": "P6–O7", "group": "O", "length_ang": 1.475, "bond_order": 1.2, "charge": -1.03, "hydrogen_bonds_accepted": 1, "angle_from_the_leaving_atom": 110}, {"atoms": "P6–O8", "group": "OH", "length_ang": 1.564, "bond_order": 0.82, "charge": -0.83, "hydrogen_bonds_accepted": 0, "angle_from_the_leaving_atom": 106}, {"atoms": "P6–O9", "group": "OH", "length_ang": 1.561, "bond_order": 0.82, "charge": -0.83, "hydrogen_bonds_accepted": 0, "angle_from_the_leaving_atom": 104}], "highest_filled_eV": -11.633, "lowest_empty_eV": 0.634}, "etchant_with_its_waters": {"molecules": "H₃PO₄ + 3 H₂O", "highest_filled_eV": -11.023, "imaginary_modes_counted_as_real_per_cm": ["14i"]}}, "mechanism": "associative: the centre takes a new group, and the bond breaks afterwards", "lowest_path_found": [{"point": "the reactants' complex", "molecules": "H₃P₂O₇⁻ + H₃PO₄ + H₃O⁺ + 2 H₂O", "free_energy_at_25_C_kJ_per_mol": {"PBE0-D3(BJ)": -40.9, "r²SCAN-D4": -42.1, "LC-ωPBE-D3(BJ)": -30.6, "ωB97M-V in C-PCM": -16.2}, "energy_without_thermal_terms_by_ωB97M-V_kJ_per_mol": -83.0, "centre": "P6", "centre's_charge": 2.29, "centre's_neighbours": [{"atoms": "P6–O5", "group": "O(P), which leaves", "length_ang": 1.584, "bond_order": 0.74, "charge": -0.94, "hydrogen_bonds_accepted": 0}, {"atoms": "P6–O7", "group": "OH", "length_ang": 1.574, "bond_order": 0.81, "charge": -0.83, "hydrogen_bonds_accepted": 0, "angle_from_the_leaving_atom": 105}, {"atoms": "P6–O8", "group": "OH", "length_ang": 1.547, "bond_order": 0.86, "charge": -0.87, "hydrogen_bonds_accepted": 1, "angle_from_the_leaving_atom": 109}, {"atoms": "P6–O9", "group": "O", "length_ang": 1.485, "bond_order": 1.13, "charge": -1.01, "hydrogen_bonds_accepted": 1, "angle_from_the_leaving_atom": 110}]}, {"point": "saddle 1", "what": "Between the two ends of its descents, P6–O13 forms and H21 moves from O13 to O9.", "unstable_mode_per_cm": "118i", "that_mode_mostly_changes": ["P6–O13"], "free_energy_at_25_C_kJ_per_mol": {"PBE0-D3(BJ)": 72.2, "r²SCAN-D4": 67.8, "LC-ωPBE-D3(BJ)": 76.3, "ωB97M-V in C-PCM": 85.7}, "energy_without_thermal_terms_by_ωB97M-V_kJ_per_mol": 5.7, "centre": "P6", "centre's_charge": 2.26, "centre's_neighbours": [{"atoms": "P6–O5", "group": "O(P), which leaves", "length_ang": 1.581, "bond_order": 0.76, "charge": -0.93, "hydrogen_bonds_accepted": 0}, {"atoms": "P6–O7", "group": "OH", "length_ang": 1.627, "bond_order": 0.71, "charge": -0.84, "hydrogen_bonds_accepted": 1, "angle_from_the_leaving_atom": 98}, {"atoms": "P6–O8", "group": "OH", "length_ang": 1.557, "bond_order": 0.88, "charge": -0.82, "hydrogen_bonds_accepted": 0, "angle_from_the_leaving_atom": 122}, {"atoms": "P6–O9", "group": "OH", "length_ang": 1.577, "bond_order": 0.84, "charge": -0.81, "hydrogen_bonds_accepted": 0, "angle_from_the_leaving_atom": 112}, {"atoms": "P6–O13", "group": "O(P)", "length_ang": 1.995, "bond_order": 0.34, "charge": -1.01, "hydrogen_bonds_accepted": 0, "angle_from_the_leaving_atom": 86}]}, {"point": "intermediate 1", "what": "an adduct", "molecules": "H₇P₃O₁₁ + 3 H₂O", "free_energy_at_25_C_kJ_per_mol": {"PBE0-D3(BJ)": 64.9, "r²SCAN-D4": 63.5, "LC-ωPBE-D3(BJ)": 65.3, "ωB97M-V in C-PCM": 70.7}, "energy_without_thermal_terms_by_ωB97M-V_kJ_per_mol": -15.5, "centre": "P6", "centre's_charge": 2.24, "centre's_neighbours": [{"atoms": "P6–O5", "group": "O(P), which leaves", "length_ang": 1.771, "bond_order": 0.52, "charge": -0.97, "hydrogen_bonds_accepted": 0}, {"atoms": "P6–O7", "group": "OH", "length_ang": 1.578, "bond_order": 0.82, "charge": -0.83, "hydrogen_bonds_accepted": 1, "angle_from_the_leaving_atom": 89}, {"atoms": "P6–O8", "group": "OH", "length_ang": 1.589, "bond_order": 0.82, "charge": -0.82, "hydrogen_bonds_accepted": 0, "angle_from_the_leaving_atom": 87}, {"atoms": "P6–O9", "group": "OH", "length_ang": 1.58, "bond_order": 0.82, "charge": -0.83, "hydrogen_bonds_accepted": 1, "angle_from_the_leaving_atom": 89}, {"atoms": "P6–O12", "group": "O(P)", "length_ang": 1.702, "bond_order": 0.57, "charge": -0.96, "hydrogen_bonds_accepted": 0, "angle_from_the_leaving_atom": 176}]}, {"point": "saddle 2", "what": "Between the two ends of its descents, P6–O5 breaks and H19 moves from O7 to O4.", "unstable_mode_per_cm": "143i", "that_mode_mostly_changes": ["O5–P6"], "free_energy_at_25_C_kJ_per_mol": {"PBE0-D3(BJ)": 60.7, "r²SCAN-D4": 57.6, "LC-ωPBE-D3(BJ)": 65.2, "ωB97M-V in C-PCM": 67.3}, "energy_without_thermal_terms_by_ωB97M-V_kJ_per_mol": -6.6, "centre": "P6", "centre's_charge": 2.25, "centre's_neighbours": [{"atoms": "P6–O5", "group": "O(P), which leaves", "length_ang": 2.057, "bond_order": 0.31, "charge": -1.02, "hydrogen_bonds_accepted": 0}, {"atoms": "P6–O7", "group": "OH", "length_ang": 1.558, "bond_order": 0.87, "charge": -0.84, "hydrogen_bonds_accepted": 1, "angle_from_the_leaving_atom": 89}, {"atoms": "P6–O8", "group": "OH", "length_ang": 1.551, "bond_order": 0.88, "charge": -0.84, "hydrogen_bonds_accepted": 0, "angle_from_the_leaving_atom": 87}, {"atoms": "P6–O9", "group": "OH", "length_ang": 1.576, "bond_order": 0.84, "charge": -0.81, "hydrogen_bonds_accepted": 0, "angle_from_the_leaving_atom": 82}, {"atoms": "P6–O14", "group": "O(P)", "length_ang": 1.646, "bond_order": 0.64, "charge": -0.94, "hydrogen_bonds_accepted": 0, "angle_from_the_leaving_atom": 173}], "other_changing_bonds": [{"atoms": "O4–H19", "length_ang": 1.466, "bond_order": 0.21}, {"atoms": "O7–H19", "length_ang": 1.047, "bond_order": 0.6}]}, {"point": "the products' complex", "molecules": "H₂P₂O₇²⁻ + H₃PO₄ + 2 H₃O⁺ + H₂O", "free_energy_at_25_C_kJ_per_mol": {"PBE0-D3(BJ)": -34.5, "r²SCAN-D4": -35.4, "LC-ωPBE-D3(BJ)": -19.6, "ωB97M-V in C-PCM": -0.6}, "energy_without_thermal_terms_by_ωB97M-V_kJ_per_mol": -89.8, "centre": "P6", "centre's_charge": 2.26, "centre's_neighbours": [{"atoms": "P6–O5", "group": "O(P), which leaves", "length_ang": 5.021, "bond_order": 0, "charge": -1.02, "hydrogen_bonds_accepted": 1}, {"atoms": "P6–O7", "group": "O", "length_ang": 1.504, "bond_order": 1.04, "charge": -1.0, "hydrogen_bonds_accepted": 2}, {"atoms": "P6–O8", "group": "OH", "length_ang": 1.587, "bond_order": 0.77, "charge": -0.85, "hydrogen_bonds_accepted": 0}, {"atoms": "P6–O9", "group": "O", "length_ang": 1.498, "bond_order": 1.06, "charge": -1.02, "hydrogen_bonds_accepted": 1}, {"atoms": "P6–O14", "group": "O(P)", "length_ang": 1.613, "bond_order": 0.68, "charge": -0.95, "hydrogen_bonds_accepted": 0}]}], "barrier": {"at_25_C_kJ_per_mol": {"ωB97M-V": 102.6, "PBE0-D3(BJ)": 113.1, "r²SCAN-D4": 109.9, "LC-ωPBE-D3(BJ)": 106.9, "ωB97M-V in C-PCM": 101.9}, "range_over_the_methods_kJ_per_mol": 11.2, "that_range_as_percent_of_ωB97M-V's_barrier": 11, "by_ωB97M-V_it_runs": "from the reactants' complex to saddle 1", "its_parts_by_ωB97M-V_kJ_per_mol": {"energy_in_a_vacuum": 107.3, "the_continuum": -18.6, "zero_point_energy": 9.1, "thermal_enthalpy": -3.2, "minus_T_times_entropy": 8.0}, "the_same_rise_by_the_structures'_B3LYP-D4_kJ_per_mol": 118.4}, "rates": [{"celsius": 25, "barrier_by_ωB97M-V_kJ_per_mol": 102.6, "log10_of_the_rate_per_second_with_1_mol_per_L_of_etchant": {"ωB97M-V": -5.2, "PBE0-D3(BJ)": -7.0, "r²SCAN-D4": -6.5, "LC-ωPBE-D3(BJ)": -5.9, "ωB97M-V in C-PCM": -5.1}, "log10_of_the_dilute_rate_constant_from_the_separate_reactants_by_ωB97M-V_L_per_mol_s": -1.4}, {"celsius": 80, "barrier_by_ωB97M-V_kJ_per_mol": 103.7, "log10_of_the_rate_per_second_with_1_mol_per_L_of_etchant": {"ωB97M-V": -2.5, "PBE0-D3(BJ)": -4.0, "r²SCAN-D4": -3.6, "LC-ωPBE-D3(BJ)": -3.1, "ωB97M-V in C-PCM": -2.4}}, {"celsius": 160, "barrier_by_ωB97M-V_kJ_per_mol": 113.2, "log10_of_the_rate_per_second_with_1_mol_per_L_of_etchant": {"ωB97M-V": -0.7, "PBE0-D3(BJ)": -1.0, "r²SCAN-D4": -0.6, "LC-ωPBE-D3(BJ)": -0.3, "ωB97M-V in C-PCM": -1.2}}], "another_path": {"mechanism": "associative: the centre takes a new group, and the bond breaks afterwards", "points": ["the reactants' complex", {"point": "saddle 3", "what": "Between the two ends of its descents, P6–O14 forms and H21 moves from O14 to O9.", "unstable_mode_per_cm": "161i", "that_mode_mostly_changes": ["P6–O14"], "free_energy_at_25_C_kJ_per_mol": {"ωB97M-V": 81.3, "PBE0-D3(BJ)": 74.4, "r²SCAN-D4": 71.4, "LC-ωPBE-D3(BJ)": 79.5, "ωB97M-V in C-PCM": 91.4}, "energy_without_thermal_terms_by_ωB97M-V_kJ_per_mol": 2.6, "centre": "P6", "centre's_charge": 2.22, "centre's_neighbours": [{"atoms": "P6–O5", "group": "O(P), which leaves", "length_ang": 1.687, "bond_order": 0.59, "charge": -0.94, "hydrogen_bonds_accepted": 0}, {"atoms": "P6–O7", "group": "O", "length_ang": 1.511, "bond_order": 1.03, "charge": -0.98, "hydrogen_bonds_accepted": 3, "angle_from_the_leaving_atom": 100}, {"atoms": "P6–O8", "group": "OH", "length_ang": 1.571, "bond_order": 0.83, "charge": -0.83, "hydrogen_bonds_accepted": 1, "angle_from_the_leaving_atom": 95}, {"atoms": "P6–O9", "group": "OH", "length_ang": 1.582, "bond_order": 0.82, "charge": -0.82, "hydrogen_bonds_accepted": 0, "angle_from_the_leaving_atom": 92}, {"atoms": "P6–O14", "group": "O(P)", "length_ang": 2.093, "bond_order": 0.28, "charge": -1.04, "hydrogen_bonds_accepted": 0, "angle_from_the_leaving_atom": 171}]}, {"point": "intermediate 2", "what": "an adduct", "molecules": "H₆P₃O₁₁⁻ + H₃O⁺ + 2 H₂O", "free_energy_at_25_C_kJ_per_mol": {"ωB97M-V": 71.6, "PBE0-D3(BJ)": 65.5, "r²SCAN-D4": 62.7, "LC-ωPBE-D3(BJ)": 69.0, "ωB97M-V in C-PCM": 80.6}, "energy_without_thermal_terms_by_ωB97M-V_kJ_per_mol": -9.4, "centre": "P6", "centre's_charge": 2.21, "centre's_neighbours": [{"atoms": "P6–O5", "group": "O(P), which leaves", "length_ang": 1.831, "bond_order": 0.45, "charge": -0.97, "hydrogen_bonds_accepted": 0}, {"atoms": "P6–O7", "group": "O", "length_ang": 1.524, "bond_order": 0.99, "charge": -0.99, "hydrogen_bonds_accepted": 3, "angle_from_the_leaving_atom": 94}, {"atoms": "P6–O8", "group": "OH", "length_ang": 1.579, "bond_order": 0.82, "charge": -0.84, "hydrogen_bonds_accepted": 0, "angle_from_the_leaving_atom": 89}, {"atoms": "P6–O9", "group": "OH", "length_ang": 1.596, "bond_order": 0.8, "charge": -0.83, "hydrogen_bonds_accepted": 0, "angle_from_the_leaving_atom": 86}, {"atoms": "P6–O14", "group": "O(P)", "length_ang": 1.777, "bond_order": 0.51, "charge": -0.97, "hydrogen_bonds_accepted": 0, "angle_from_the_leaving_atom": 171}]}, {"point": "saddle 4", "what": "Between the two ends of its descents, P6–O5 breaks and H30 moves from O16 to O3.", "unstable_mode_per_cm": "134i", "that_mode_mostly_changes": ["O5–P6"], "free_energy_at_25_C_kJ_per_mol": {"ωB97M-V": 74.4, "PBE0-D3(BJ)": 70.3, "r²SCAN-D4": 65.6, "LC-ωPBE-D3(BJ)": 75.0, "ωB97M-V in C-PCM": 83.5}, "energy_without_thermal_terms_by_ωB97M-V_kJ_per_mol": -6.1, "centre": "P6", "centre's_charge": 2.22, "centre's_neighbours": [{"atoms": "P6–O5", "group": "O(P), which leaves", "length_ang": 2.053, "bond_order": 0.3, "charge": -1.01, "hydrogen_bonds_accepted": 0}, {"atoms": "P6–O7", "group": "O", "length_ang": 1.511, "bond_order": 1.03, "charge": -0.99, "hydrogen_bonds_accepted": 3, "angle_from_the_leaving_atom": 90}, {"atoms": "P6–O8", "group": "OH", "length_ang": 1.568, "bond_order": 0.84, "charge": -0.83, "hydrogen_bonds_accepted": 0, "angle_from_the_leaving_atom": 84}, {"atoms": "P6–O9", "group": "OH", "length_ang": 1.587, "bond_order": 0.81, "charge": -0.82, "hydrogen_bonds_accepted": 0, "angle_from_the_leaving_atom": 82}, {"atoms": "P6–O14", "group": "O(P)", "length_ang": 1.703, "bond_order": 0.58, "charge": -0.95, "hydrogen_bonds_accepted": 0, "angle_from_the_leaving_atom": 171}], "other_changing_bonds": [{"atoms": "O3–H30", "length_ang": 1.449, "bond_order": 0.23}, {"atoms": "O16–H30", "length_ang": 1.052, "bond_order": 0.6}]}, "the products' complex"], "barrier_at_25_C_kJ_per_mol": {"ωB97M-V": 102.8, "PBE0-D3(BJ)": 115.4, "r²SCAN-D4": 113.4, "LC-ωPBE-D3(BJ)": 110.2, "ωB97M-V in C-PCM": 107.6}}, "a_third_path": {"mechanism": "dissociative: the bond breaks before the new group binds", "points": ["the reactants' complex", {"point": "held point 1", "what": "No lower saddle was found for this part, in which P6–O5 breaks, H21 moves from O9 to O10 and H22 moves from O14 to O5. In its place this is the structure relaxed with O5–P6 held apart, from which DFT falls to the bonded side when it's let go.", "force_left_on_that_bond_eV_per_ang": 0.13, "free_energy_at_25_C_kJ_per_mol": {"ωB97M-V": 101.2, "PBE0-D3(BJ)": 84.7, "r²SCAN-D4": 78.3, "LC-ωPBE-D3(BJ)": 107.3, "ωB97M-V in C-PCM": 102.4}, "energy_without_thermal_terms_by_ωB97M-V_kJ_per_mol": 35.0, "centre": "P6", "centre's_charge": 2.19, "centre's_neighbours": [{"atoms": "P6–O5", "group": "OH(P), which leaves", "length_ang": 3.326, "bond_order": 0, "charge": -0.88, "hydrogen_bonds_accepted": 0}, {"atoms": "P6–O7", "group": "O", "length_ang": 1.476, "bond_order": 1.25, "charge": -0.97, "hydrogen_bonds_accepted": 1, "angle_from_the_leaving_atom": 100}, {"atoms": "P6–O8", "group": "O", "length_ang": 1.489, "bond_order": 1.15, "charge": -0.95, "hydrogen_bonds_accepted": 2, "angle_from_the_leaving_atom": 79}, {"atoms": "P6–O9", "group": "O", "length_ang": 1.48, "bond_order": 1.21, "charge": -0.96, "hydrogen_bonds_accepted": 1, "angle_from_the_leaving_atom": 91}]}, {"point": "intermediate 3", "what": "an intermediate with the bond broken and nothing in its place", "molecules": "2 H₃PO₄ + PO₃⁻ + H₃O⁺ + 2 H₂O", "free_energy_at_25_C_kJ_per_mol": {"ωB97M-V": 100.4, "PBE0-D3(BJ)": 84.9, "r²SCAN-D4": 76.4, "LC-ωPBE-D3(BJ)": 106.6, "ωB97M-V in C-PCM": 116.2}, "energy_without_thermal_terms_by_ωB97M-V_kJ_per_mol": 28.7, "centre": "P6", "centre's_charge": 2.17, "centre's_neighbours": [{"atoms": "P6–O5", "group": "OH(P), which leaves", "length_ang": 4.241, "bond_order": 0, "charge": -0.87, "hydrogen_bonds_accepted": 1}, {"atoms": "P6–O7", "group": "O", "length_ang": 1.486, "bond_order": 1.17, "charge": -0.99, "hydrogen_bonds_accepted": 1, "angle_from_the_leaving_atom": 122}, {"atoms": "P6–O8", "group": "O", "length_ang": 1.496, "bond_order": 1.11, "charge": -0.96, "hydrogen_bonds_accepted": 2, "angle_from_the_leaving_atom": 58}, {"atoms": "P6–O9", "group": "O", "length_ang": 1.472, "bond_order": 1.27, "charge": -1.01, "hydrogen_bonds_accepted": 0, "angle_from_the_leaving_atom": 95}]}, {"point": "saddle 5", "what": "Between the two ends of its descents, P6–O10 forms, H20 moves from O15 to O8, H22 moves from O10 to O5 and H26 moves from O5 to O15.", "unstable_mode_per_cm": "597i", "that_mode_mostly_changes": ["O15–H26", "O5–H26"], "free_energy_at_25_C_kJ_per_mol": {"ωB97M-V": 98.6, "PBE0-D3(BJ)": 80.0, "r²SCAN-D4": 69.7, "LC-ωPBE-D3(BJ)": 102.5, "ωB97M-V in C-PCM": 117.2}, "energy_without_thermal_terms_by_ωB97M-V_kJ_per_mol": 33.5, "note": "By ωB97M-V, with the thermal terms, it lies under a neighbouring minimum, and so is no barrier from that side.", "centre": "P6", "centre's_charge": 2.17, "centre's_neighbours": [{"atoms": "P6–O5", "group": "OH(P), which leaves", "length_ang": 4.151, "bond_order": 0, "charge": -0.92, "hydrogen_bonds_accepted": 1}, {"atoms": "P6–O7", "group": "O", "length_ang": 1.485, "bond_order": 1.17, "charge": -0.99, "hydrogen_bonds_accepted": 1, "angle_from_the_leaving_atom": 123}, {"atoms": "P6–O8", "group": "O", "length_ang": 1.499, "bond_order": 1.09, "charge": -0.96, "hydrogen_bonds_accepted": 2, "angle_from_the_leaving_atom": 59}, {"atoms": "P6–O9", "group": "O", "length_ang": 1.472, "bond_order": 1.27, "charge": -1.01, "hydrogen_bonds_accepted": 0, "angle_from_the_leaving_atom": 94}, {"atoms": "P6–O10", "group": "OH(P)", "length_ang": 2.469, "bond_order": 0.09, "charge": -0.84, "hydrogen_bonds_accepted": 0, "angle_from_the_leaving_atom": 39}], "other_changing_bonds": [{"atoms": "O5–H26", "length_ang": 1.195, "bond_order": 0.43}, {"atoms": "O15–H26", "length_ang": 1.221, "bond_order": 0.4}]}, "the products' complex"], "barrier_at_25_C_kJ_per_mol": {"ωB97M-V": 122.7, "PBE0-D3(BJ)": 125.8, "r²SCAN-D4": 120.4, "LC-ωPBE-D3(BJ)": 137.9, "ωB97M-V in C-PCM": 133.4}}, "other_saddles_or_held_points": {"about": "These are the structures' own B3LYP-D4 energies, with no thermal terms, above the reactants' complex. None is on the paths above.", "list": [{"between": ["the products' complex", "an intermediate with the bond broken and nothing in its place"], "is_a_saddle": false, "energy_kJ_per_mol": 99.0, "changing_bonds_ang": ["P–O 3.33"]}, {"between": ["intermediate 2", "intermediate 1"], "is_a_saddle": true, "energy_kJ_per_mol": 111.4, "changing_bonds_ang": ["O–H 1.25", "O–H 1.17"]}]}, "starts_in_the_search": 9135, "series": ["PO(OH)₂ bound to a bridge, in which what changes is the group that leaves", "PO(OH)₂–OPO(OH)₂ with each etchant"], "structures_ang": {"the separate cluster": ["O -0.578 -0.201 -2.831", "P -0.527 -0.591 -1.422", "O -1.916 -0.694 -0.712", "O 0.151 -1.978 -1.102", "O 0.312 0.488 -0.564", "P 0.340 0.759 1.021", "O -0.863 0.176 1.643", "O 1.729 0.255 1.533", "O 0.574 2.297 1.148", "H -1.868 -0.530 0.266", "H 1.006 -2.145 -1.539", "H 1.813 -0.707 1.668", "H -0.173 2.870 0.891"], "the reactants' complex": ["O -1.502 0.367 0.494", "P -1.715 -0.431 -0.759", "O -2.739 -1.597 -0.541", "O -2.097 0.295 -2.014", "O -0.308 -1.186 -1.111", "P 0.909 -1.827 -0.325", "O 1.000 -3.301 -0.868", "O 0.504 -2.052 1.150", "O 2.132 -1.011 -0.536", "O 0.552 1.667 1.017", "P 1.238 2.474 -0.128", "O 2.335 3.359 0.587", "O 1.957 1.479 -1.090", "O 0.332 3.394 -0.874", "O 1.395 -0.342 2.739", "O -1.322 2.578 -2.600", "O -2.132 -3.080 1.501", "H -2.565 -2.175 0.279", "H -0.870 2.533 -3.461", "H 0.864 -1.348 1.852", "H 2.037 0.497 -0.823", "H -0.322 1.133 0.770", "H 3.028 2.871 1.067", "H 0.883 -0.284 3.562", "H -0.631 2.908 -1.898", "H 1.216 0.496 2.255", "H -1.638 1.595 -2.341", "H 1.202 -3.392 -1.816", "H -2.551 -2.797 2.329", "H -1.191 -2.822 1.586"], "saddle 1": ["O -2.122 0.310 0.553", "P -2.044 -0.298 -0.813", "O -2.791 -1.671 -0.898", "O -2.434 0.523 -2.005", "O -0.458 -0.647 -1.076", "P 0.781 -1.197 -0.263", "O 0.359 -2.768 -0.234", "O 0.834 -1.131 1.292", "O 2.050 -1.405 -1.176", "O -0.261 1.974 1.147", "P 0.941 2.088 0.140", "O 2.079 2.770 1.002", "O 1.428 0.690 -0.258", "O 0.646 2.989 -1.025", "O 2.223 0.637 2.699", "O -0.961 2.370 -2.830", "O -2.136 -3.341 0.972", "H -2.611 -2.313 -0.129", "H -0.457 2.040 -3.595", "H 1.329 -0.385 1.749", "H 2.508 -0.566 -1.369", "H -1.020 1.333 0.915", "H 2.335 2.166 1.746", "H 3.091 0.244 2.893", "H -0.270 2.619 -2.070", "H 1.807 0.775 3.566", "H -1.577 1.588 -2.487", "H 0.167 -3.135 -1.113", "H -2.261 -2.995 1.870", "H -1.175 -3.265 0.796"], "intermediate 1": ["O 1.385 4.829 1.388", "P 0.736 3.658 0.777", "O -0.841 3.732 0.937", "O 1.048 3.572 -0.776", "O 1.166 2.278 1.379", "P 0.700 0.618 0.974", "O 1.241 0.854 -0.490", "O 1.683 0.146 2.129", "O -0.805 1.005 1.258", "O -0.250 -3.333 0.132", "P 0.906 -2.439 0.707", "O 0.258 -1.003 0.699", "O 2.075 -2.392 -0.359", "O 1.401 -2.946 1.998", "O -1.586 -1.982 -1.679", "O -2.729 -0.538 0.382", "O 0.862 -0.960 -2.300", "H -1.236 2.834 1.005", "H 1.121 2.638 -1.078", "H 2.151 0.886 2.556", "H -1.508 0.340 0.962", "H -0.789 -2.911 -0.611", "H -2.105 -1.410 -1.064", "H 1.800 -1.971 -1.216", "H -0.070 -1.291 -2.276", "H -2.226 -2.411 -2.268", "H -3.517 0.009 0.229", "H -3.010 -1.214 1.022", "H 1.078 -0.747 -3.221", "H 1.059 0.150 -1.199"], "saddle 2": ["O -2.856 2.041 2.403", "P -2.084 1.220 1.290", "O -3.203 0.341 0.618", "O -1.439 2.214 0.363", "O -1.041 0.287 1.910", "P 0.919 -0.030 1.370", "O 0.885 1.321 0.594", "O 0.425 -1.323 0.669", "O 1.119 -0.032 2.934", "O 4.841 -0.613 0.183", "P 3.497 -0.100 -0.110", "O 2.848 -0.794 -1.349", "O 3.496 1.463 -0.360", "O 2.520 -0.321 1.126", "O 0.692 0.235 -2.376", "O -1.277 -1.716 -2.720", "O -1.972 -1.820 -0.170", "H -2.838 -0.535 0.267", "H -0.037 1.792 0.440", "H -0.558 -1.472 0.457", "H 0.277 0.120 3.402", "H -3.407 1.516 3.010", "H 2.012 -0.379 -1.750", "H 2.613 1.869 -0.226", "H 0.887 0.759 -3.170", "H 0.347 0.872 -1.727", "H -0.593 -1.009 -2.680", "H -1.961 -1.376 -3.317", "H -2.323 -2.690 0.075", "H -1.790 -1.841 -1.158"], "the products' complex": ["O 0.309 -2.174 -0.856", "P 0.211 -1.458 -2.245", "O 0.464 -2.526 -3.380", "O 1.444 -0.503 -2.338", "O -1.118 -0.835 -2.494", "P -0.520 0.665 2.260", "O -1.677 0.273 1.383", "O -1.020 1.399 3.574", "O 0.413 -0.418 2.708", "O 2.015 3.347 0.540", "P 1.032 2.172 0.129", "O -0.009 2.638 -0.839", "O 1.908 1.021 -0.291", "O 0.328 1.831 1.538", "O -1.723 -2.310 0.570", "O -2.005 1.071 -1.035", "O 2.033 -1.209 0.968", "H 1.301 -3.021 -3.320", "H 1.590 0.139 -1.566", "H -1.740 2.040 3.438", "H -1.687 0.298 -1.627", "H 1.579 4.191 0.753", "H -2.536 -2.471 0.065", "H 1.483 -1.730 0.318", "H -0.589 -2.265 -0.292", "H -1.798 -1.384 0.918", "H -1.243 1.761 -1.053", "H -1.963 0.731 -0.074", "H 2.142 -0.309 0.501", "H 1.379 -0.966 1.748"], "saddle 3": ["O -3.060 1.022 2.399", "P -2.297 1.023 1.022", "O -3.211 0.861 -0.138", "O -1.502 2.368 1.075", "O -1.231 -0.132 1.059", "P 0.452 -0.169 1.169", "O 0.776 1.212 0.650", "O 0.622 -1.410 0.222", "O 0.398 -0.467 2.722", "O 4.998 -0.417 0.868", "P 3.586 -0.203 0.476", "O 3.250 -1.114 -0.804", "O 3.384 1.308 -0.005", "O 2.493 -0.483 1.511", "O 0.196 1.409 -2.085", "O -1.957 0.078 -2.256", "O -1.339 -2.288 -1.276", "H -1.029 -2.992 -1.870", "H -0.526 2.208 0.891", "H -0.187 -1.714 -0.301", "H 1.292 -0.585 3.093", "H -3.829 0.426 2.453", "H 2.307 -1.379 -0.810", "H 2.436 1.559 0.132", "H 0.929 1.002 -2.574", "H 0.463 1.373 -1.138", "H -1.735 -0.868 -1.994", "H -1.063 0.613 -2.221", "H -2.092 -2.667 -0.790", "H -2.522 0.427 -1.481"], "intermediate 2": ["O -3.174 1.060 2.246", "P -2.138 1.073 1.052", "O -2.832 0.967 -0.269", "O -1.343 2.427 1.217", "O -1.164 -0.079 1.371", "P 0.653 -0.212 1.186", "O 0.775 1.143 0.498", "O 0.438 -1.547 0.370", "O 0.684 -0.324 2.778", "O 4.842 -0.538 0.483", "P 3.484 -0.086 0.134", "O 3.079 -0.620 -1.300", "O 3.361 1.495 0.089", "O 2.395 -0.559 1.157", "O 0.725 0.540 -2.151", "O -1.736 -0.324 -2.146", "O -1.828 -2.503 -0.696", "H -2.678 -2.548 -0.228", "H -0.400 2.248 0.927", "H -0.490 -1.798 0.126", "H 1.589 -0.462 3.108", "H -4.080 1.328 2.011", "H 2.245 -0.248 -1.695", "H 2.403 1.728 0.224", "H 0.874 1.241 -2.805", "H 0.682 0.986 -1.269", "H -1.745 -1.242 -1.731", "H -0.766 -0.022 -2.215", "H -1.671 -3.393 -1.049", "H -2.186 0.267 -1.423"], "saddle 4": ["O -3.309 1.041 2.169", "P -2.176 1.031 1.056", "O -2.794 1.018 -0.316", "O -1.380 2.384 1.309", "O -1.269 -0.139 1.398", "P 0.768 -0.262 1.174", "O 0.763 1.095 0.507", "O 0.450 -1.576 0.381", "O 0.708 -0.367 2.757", "O 4.879 -0.508 0.439", "P 3.523 -0.066 0.087", "O 3.105 -0.589 -1.340", "O 3.367 1.509 0.081", "O 2.440 -0.580 1.119", "O 0.753 0.537 -2.165", "O -1.731 -0.325 -2.134", "O -1.830 -2.489 -0.646", "H -2.675 -2.518 -0.168", "H -0.441 2.229 1.022", "H -0.494 -1.794 0.159", "H 1.591 -0.497 3.147", "H -4.136 1.483 1.911", "H 2.268 -0.214 -1.736", "H 2.410 1.742 0.209", "H 0.888 1.245 -2.816", "H 0.687 0.980 -1.285", "H -1.742 -1.236 -1.708", "H -0.764 -0.036 -2.220", "H -1.685 -3.387 -0.986", "H -2.174 0.289 -1.403"], "held point 1": ["O 0.648 2.193 -1.786", "P -0.279 1.057 -2.058", "O -1.722 1.198 -1.482", "O -0.624 0.920 -3.597", "O 0.350 -0.275 -1.540", "P 1.664 -0.680 1.488", "O 3.081 -0.379 1.202", "O 0.705 0.428 1.750", "O 1.198 -2.084 1.539", "O -1.154 -3.143 1.225", "P -1.998 -2.689 -0.016", "O -3.031 -1.612 0.443", "O -2.983 -3.888 -0.303", "O -1.155 -2.304 -1.182", "O -1.914 0.660 1.057", "O 3.879 2.212 0.659", "O 1.395 2.727 0.583", "H -1.814 1.058 -0.483", "H 0.142 0.980 -4.195", "H 2.427 2.626 0.606", "H -0.257 -2.699 1.341", "H -0.271 -1.076 -1.407", "H -2.630 -0.728 0.731", "H -2.562 -4.691 -0.658", "H -0.995 0.541 1.402", "H -2.366 1.276 1.654", "H 4.355 2.616 1.402", "H 3.751 1.267 0.905", "H 1.096 2.546 -0.387", "H 1.063 1.941 1.107"], "intermediate 3": ["O -2.399 -1.481 -0.007", "P -1.066 -2.002 0.400", "O -0.591 -1.514 1.819", "O -1.123 -3.569 0.510", "O 0.090 -1.589 -0.576", "P 0.321 2.300 -2.253", "O 0.368 3.516 -1.401", "O -0.945 1.503 -2.271", "O 1.400 1.967 -3.196", "O 1.246 0.920 -0.322", "P 1.066 1.500 1.155", "O 2.233 1.029 2.052", "O -0.290 1.126 1.681", "O 1.322 3.025 0.980", "O -0.545 -1.137 -2.955", "O 2.091 -1.373 2.876", "O -2.269 1.106 -0.074", "H -0.527 -0.512 1.889", "H -0.279 -4.020 0.696", "H -0.788 -0.185 -2.860", "H 0.948 3.390 0.120", "H 0.886 0.000 -0.437", "H 2.192 0.051 2.399", "H -1.566 1.237 0.641", "H -1.356 -1.592 -3.233", "H -0.188 -1.482 -1.587", "H 2.772 -1.930 2.467", "H 1.239 -1.702 2.525", "H -1.806 1.320 -0.955", "H -2.437 0.098 -0.083"], "saddle 5": ["O -2.345 -1.609 -0.256", "P -1.022 -2.047 0.283", "O -0.780 -1.554 1.769", "O -1.016 -3.620 0.393", "O 0.189 -1.562 -0.548", "P 0.481 2.241 -2.186", "O 0.349 3.487 -1.389", "O -0.748 1.408 -2.391", "O 1.698 1.925 -2.951", "O 1.123 0.962 -0.175", "P 0.762 1.550 1.269", "O 1.842 1.125 2.291", "O -0.629 1.132 1.644", "O 0.988 3.081 1.104", "O -0.218 -1.161 -2.891", "O 1.716 -1.274 3.112", "O -2.342 0.956 -0.371", "H -0.804 -0.555 1.847", "H -0.163 -4.032 0.622", "H -0.441 -0.189 -2.871", "H 0.723 3.421 0.194", "H 0.817 0.017 -0.315", "H 1.804 0.145 2.638", "H -1.756 1.146 0.430", "H 0.594 -1.251 -3.419", "H 0.012 -1.423 -1.721", "H 2.463 -1.800 2.784", "H 0.924 -1.634 2.661", "H -1.780 1.186 -1.184", "H -2.443 -0.069 -0.374"]}, "run_times": ["search by a learned potential (OrbMol-v2) plus a model of solvation (30 atoms): 790 s on 32 vCPUs (AMD EPYC).", "convergence of saddles, with the descents to their ends, by B3LYP-D4 in C-PCM water, in PySCF, 9 runs (30 atoms): 788 to 2,088 s each on 16 vCPUs (AMD EPYC, Intel Xeon).", "relaxation of the lowest candidates by B3LYP-D4 in C-PCM water, in PySCF, 8 runs (30 atoms): 198 to 915 s each on 16 vCPUs (AMD EPYC, Intel Xeon).", "vibrations by B3LYP-D4 in C-PCM water, in PySCF, 12 runs (30 atoms): 999 to 2,157 s each on 32 vCPUs (AMD EPYC, Intel Xeon).", "def2-TZVPD single points in PySCF, in four functionals in SMD water, and in ωB97M-V also in C-PCM and a vacuum, 14 runs (30 atoms): 862 to 2,173 s each on 8 vCPUs (AMD EPYC, Intel Xeon).", "search by a learned potential (OrbMol-v2) plus a model of solvation, 2 runs (13 to 17 atoms): 131 to 428 s each on 16 vCPUs (AMD EPYC, Intel Xeon).", "relaxation of the lowest candidates by B3LYP-D4 in C-PCM water, in PySCF, 3 runs (8 to 17 atoms): 66 to 276 s each on 4 vCPUs (AMD EPYC).", "vibrations by B3LYP-D4 in C-PCM water, in PySCF, 2 runs (13 to 17 atoms): 188 to 212 s each on 16 vCPUs (AMD EPYC, Intel Xeon).", "search by a learned potential (OrbMol-v2) plus a model of solvation (8 atoms): 161 s on 4 vCPUs (AMD EPYC).", "vibrations by B3LYP-D4 in C-PCM water, in PySCF (8 atoms): 79 s on 4 vCPUs (AMD EPYC).", "def2-TZVPD single points in PySCF, in four functionals in SMD water, and in ωB97M-V also in C-PCM and a vacuum, 3 runs (8 to 17 atoms): 177 to 250 s each on 4 vCPUs (AMD EPYC)."]}